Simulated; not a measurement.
{"formula": "Nb3Ru4Cu", "space_group": "I4/mmm", "property": "plasma frequency and Fermi velocity", "method": {"name": "r²SCAN", "program": "The DFT code and BoltzTraP2 26.3.1", "known_error": "In our tests on 28 metals, its plasma frequencies missed the measured ones by 13% in the median and were mostly too high, most of all in the magnets Fe and FeSn, at 1.7 and 2.6 times the measured."}, "notes": ["BoltzTraP2 interpolated the bands from 1066 irreducible k-points. The sums over the Fermi surface are at 300 K, without spin–orbit coupling. The plasma frequency is Drude's, unscreened. All electrons are taken to have one mean free path λ, which isn't calculated. Correlations that make electrons heavier are left out."], "structure": {"cell": {"a": 4.421, "c": 12.297}, "sites": [["Nb", "2a", 0, 0, 0], ["Nb", "4e", 0, 0, 0.2595], ["Ru", "8g", 0, 0.5, 0.1263], ["Cu", "2b", 0, 0, 0.5]], "relaxed_in": "r²SCAN", "starting_structure": "a guess, made by putting other elements into another crystal's structure, and relaxing or resizing it with learned potentials"}, "values": {"plasma_frequency_eV": 2.73, "rms_fermi_velocity_1e5_m_per_s": 3.69, "resistivity_times_mean_free_path_1e-16_ohm_m2": 29.1, "lowest_plasma_frequency_eV": 2.7, "highest_plasma_frequency_eV": 2.77, "resistivity_times_mean_free_path_along_best_axis_1e-16_ohm_m2": 28.7, "resistivity_times_mean_free_path_along_worst_axis_1e-16_ohm_m2": 30.1}, "ground_state": {"method": "r²SCAN", "program": "dft", "energy_above_hull_meV_per_atom": 0, "magnetic_order": "none"}, "notes_on_the_results": {"notes": ["The plasma frequency is 2.70 eV in the ab plane and 2.77 along c, with a root mean square of 2.73. On their own k-mesh, these sums have 0.31 states per eV and atom at the Fermi level.", "The resistivity times λ is 28.7 × 10⁻¹⁶ Ω m² in the ab plane and 30.1 along c, with a harmonic mean of 29.1."]}, "run_times": {"this_property": ["r²SCAN single point with band energies, 2 runs (8 atoms, 400 k-points): 18 s (bands at 87 k-points) and 19 s (bands at 161 k-points) on 4 vCPUs (AMD EPYC).", "r²SCAN single point with band energies, 5 runs (8 atoms, 400 k-points): from 11 s (bands at 380 k-points) to 18 s (bands at 1,066 k-points) on 16 vCPUs (AMD EPYC), summing to 71 s.", "BoltzTraP2, band interpolation and Boltzmann transport, 4 runs (8 atoms, 7 bands): from 5 s (87 irreducible k-points) to 13 s (1,066 irreducible k-points) on 4 vCPUs (AMD EPYC), summing to 33 s.", "Together these used 24 vCPU-minutes."]}}